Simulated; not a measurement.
{"series": "Selective deposition: Ru(chd)(CO)₃ [tricarbonyl(1,3-cyclohexadiene)ruthenium] on a layer of each inhibitor on amorphous SiO₂ with 4.1 OH per nm²", "what_changes": "the inhibitor", "about": "These values are gathered from the members' own records, and the series may have further members that aren't given here. A pair of members is compared in the methods that have both. The methods disagree on it if two put it in opposite orders, each by more than any stated margin, and it's otherwise too close to tell if one is within that margin. Signs are counted likewise. A percentage is null where the mean size is within the margin. Agreement between methods doesn't show that they're right.", "quantities": [{"quantity": "the whole precursor's adsorption energy on the full layer, in eV", "methods_and_checks": ["Plane-wave PAW DFT on slabs in the DFT code. Learned potentials proposed the structures, r²SCAN+rVV10 converged them, and any other method is a single point on those. Energies have no zero-point terms. Each member has the fastest of its searched reactions, by transition-state theory at 250 °C and 10 Pa, so the sort can change along the series. A product can fall back until its by-product leaves, or until a further step uses it up, which is assumed to take a second. An H atom that splits off an arriving molecule on a metal is assumed not to return. The layer is one packing in a small periodic cell, on an ideal slab, and a missing molecule repeats in every cell. A real layer has a range of gaps, and boundaries and dirt, and can spread aside to make room. A co-reactant can also change it, as by hydrolysing a silane's remaining ligands. So these numbers don't say whether a real film grows. No barrier in a layer has been checked against a measurement. Forty cases on layers were searched again, from another seed and with twice the effort. In r²SCAN+rVV10, 76 bound states moved by 0.06 eV on average (5% of the binding), and three were lower by 0.2 to 0.9 eV. 126 reactions' tops moved by 0.15 eV (13% of their mean distance from the gas's level): 12 were lower by 0.2 to 1.3 eV, and 14 higher by 0.2 to 1.0. So the fastest rate at 250 °C moved over a hundredfold on 17 of 75 faces. Both searches share their potentials and their rules for sites, and can miss the same path. These are calculated steps on ideal slabs, and no forecast of whether or where a film grows, even where the methods agree. A rule that we built on such steps called 22 of 50 published cases of selective deposition rightly (44%), where always saying “no selectivity” gets 25."], "members": [{"member": "AcOH [acetic acid]", "r²SCAN+rVV10": -0.73, "rev-vdW-DF2": -0.63, "optB88-vdW": -0.94, "HSE06-D3(BJ)": -0.75, "ωB97M-V": -0.8}, {"member": "BuPO₃H₂ [butylphosphonic acid]", "r²SCAN+rVV10": -0.77, "rev-vdW-DF2": -0.68, "optB88-vdW": -1.0, "HSE06-D3(BJ)": -0.76, "ωB97M-V": -0.83}, {"member": "Si(nPr)(OMe)₃ [trimethoxy(propyl)silane]", "r²SCAN+rVV10": -0.6, "rev-vdW-DF2": -0.53, "optB88-vdW": -0.78, "HSE06-D3(BJ)": -0.6, "ωB97M-V": -0.66}, {"member": "SiMe₂(NMe₂)₂ [bis(dimethylamino)dimethylsilane]", "r²SCAN+rVV10": -0.74, "rev-vdW-DF2": -0.68, "optB88-vdW": -0.99, "HSE06-D3(BJ)": -0.79, "ωB97M-V": -0.81}, {"member": "SiMe₃(NMe₂) [(dimethylamino)trimethylsilane]", "r²SCAN+rVV10": -0.55, "rev-vdW-DF2": -0.44, "optB88-vdW": -0.75, "HSE06-D3(BJ)": -0.57, "ωB97M-V": -0.64}], "agreement": {"margin": 0.1, "all methods": {"on_each_member's_sign": {"agree": 5, "disagree": 0}, "on_each_pair's_order": {"agree": 5, "disagree": 0, "too_close_to_tell": 5}}, "rev-vdW-DF2 against r²SCAN+rVV10": {"on_each_member's_sign": {"agree": 5, "disagree": 0}, "on_each_pair's_order": {"agree": 5, "disagree": 0, "too_close_to_tell": 5}, "mean_difference": 0.086, "mean_absolute_difference_as_percent_of_the_mean_size": 12.7, "mean_absolute_difference_in_changes_between_members_as_percent_of_their_mean_size": 22.4}, "optB88-vdW against r²SCAN+rVV10": {"on_each_member's_sign": {"agree": 5, "disagree": 0}, "on_each_pair's_order": {"agree": 6, "disagree": 0, "too_close_to_tell": 4}, "mean_difference": -0.214, "mean_absolute_difference_as_percent_of_the_mean_size": 31.6, "mean_absolute_difference_in_changes_between_members_as_percent_of_their_mean_size": 29.3}, "HSE06-D3(BJ) against r²SCAN+rVV10": {"on_each_member's_sign": {"agree": 5, "disagree": 0}, "on_each_pair's_order": {"agree": 6, "disagree": 0, "too_close_to_tell": 4}, "mean_difference": -0.016, "mean_absolute_difference_as_percent_of_the_mean_size": 2.9, "mean_absolute_difference_in_changes_between_members_as_percent_of_their_mean_size": 24.1}, "ωB97M-V against r²SCAN+rVV10": {"on_each_member's_sign": {"agree": 5, "disagree": 0}, "on_each_pair's_order": {"agree": 6, "disagree": 0, "too_close_to_tell": 4}, "mean_difference": -0.07, "mean_absolute_difference_as_percent_of_the_mean_size": 10.3, "mean_absolute_difference_in_changes_between_members_as_percent_of_their_mean_size": 12.1}}}, {"quantity": "the energy of the fastest reaction's top on the full layer, from the reactants, in eV", "methods_and_checks": ["Plane-wave PAW DFT on slabs in the DFT code. Learned potentials proposed the structures, r²SCAN+rVV10 converged them, and any other method is a single point on those. Energies have no zero-point terms. Each member has the fastest of its searched reactions, by transition-state theory at 250 °C and 10 Pa, so the sort can change along the series. A product can fall back until its by-product leaves, or until a further step uses it up, which is assumed to take a second. An H atom that splits off an arriving molecule on a metal is assumed not to return. The layer is one packing in a small periodic cell, on an ideal slab, and a missing molecule repeats in every cell. A real layer has a range of gaps, and boundaries and dirt, and can spread aside to make room. A co-reactant can also change it, as by hydrolysing a silane's remaining ligands. So these numbers don't say whether a real film grows. No barrier in a layer has been checked against a measurement. Forty cases on layers were searched again, from another seed and with twice the effort. In r²SCAN+rVV10, 76 bound states moved by 0.06 eV on average (5% of the binding), and three were lower by 0.2 to 0.9 eV. 126 reactions' tops moved by 0.15 eV (13% of their mean distance from the gas's level): 12 were lower by 0.2 to 1.3 eV, and 14 higher by 0.2 to 1.0. So the fastest rate at 250 °C moved over a hundredfold on 17 of 75 faces. Both searches share their potentials and their rules for sites, and can miss the same path. These are calculated steps on ideal slabs, and no forecast of whether or where a film grows, even where the methods agree. A rule that we built on such steps called 22 of 50 published cases of selective deposition rightly (44%), where always saying “no selectivity” gets 25."], "members": [{"member": "AcOH [acetic acid]", "note": "Ru(chd)(CO)₃ → Ru(chd)(CO)₂* + CO.", "r²SCAN+rVV10": 1.0, "rev-vdW-DF2": 1.06, "optB88-vdW": 0.62, "HSE06-D3(BJ)": 0.89, "ωB97M-V": 0.68}, {"member": "BuPO₃H₂ [butylphosphonic acid]", "note": "[C₄H₁₀O₃P]* + Ru(chd)(CO)₃ → [C₄H₁₀O₃P]Ru(chd)(CO)₂* + CO, where the inhibitor's group is in square brackets. Its top is a constrained structure, and no saddle.", "r²SCAN+rVV10": 1.04, "rev-vdW-DF2": 1.25, "optB88-vdW": 0.73, "HSE06-D3(BJ)": 1.1, "ωB97M-V": 0.65}, {"member": "Si(nPr)(OMe)₃ [trimethoxy(propyl)silane]", "note": "[C₅H₁₃O₂Si]* + Ru(chd)(CO)₃ → [C₅H₁₃O₂Si]Ru(chd)(CO)₂* + CO, where the inhibitor's group is in square brackets.", "r²SCAN+rVV10": 1.41, "rev-vdW-DF2": 1.51, "optB88-vdW": 1.16, "HSE06-D3(BJ)": 1.45, "ωB97M-V": 1.14}, {"member": "SiMe₂(NMe₂)₂ [bis(dimethylamino)dimethylsilane]", "note": "[C₄H₁₂NSi]* + Ru(chd)(CO)₃ → [C₄H₁₂NSi]Ru(chd)(CO)₂* + CO, where the inhibitor's group is in square brackets.", "r²SCAN+rVV10": 1.22, "rev-vdW-DF2": 1.27, "optB88-vdW": 1.02, "HSE06-D3(BJ)": 1.29, "ωB97M-V": 1.08}, {"member": "SiMe₃(NMe₂) [(dimethylamino)trimethylsilane]", "note": "Ru(chd)(CO)₃ → Ru(chd)(CO)₂* + CO. Its top is a constrained structure, and no saddle. Its product has no bond to the surface, and may desorb.", "r²SCAN+rVV10": 1.63, "rev-vdW-DF2": 1.8, "optB88-vdW": 1.28, "HSE06-D3(BJ)": 1.67, "ωB97M-V": 1.25}], "agreement": {"margin": 0.1, "all methods": {"on_each_member's_sign": {"agree": 5, "disagree": 0}, "on_each_pair's_order": {"agree": 7, "disagree": 0, "too_close_to_tell": 3}}, "rev-vdW-DF2 against r²SCAN+rVV10": {"on_each_member's_sign": {"agree": 5, "disagree": 0}, "on_each_pair's_order": {"agree": 8, "disagree": 0, "too_close_to_tell": 2}, "mean_difference": 0.118, "mean_absolute_difference_as_percent_of_the_mean_size": 9.4, "mean_absolute_difference_in_changes_between_members_as_percent_of_their_mean_size": 26.4}, "optB88-vdW against r²SCAN+rVV10": {"on_each_member's_sign": {"agree": 5, "disagree": 0}, "on_each_pair's_order": {"agree": 9, "disagree": 0, "too_close_to_tell": 1}, "mean_difference": -0.298, "mean_absolute_difference_as_percent_of_the_mean_size": 23.7, "mean_absolute_difference_in_changes_between_members_as_percent_of_their_mean_size": 28.2}, "HSE06-D3(BJ) against r²SCAN+rVV10": {"on_each_member's_sign": {"agree": 5, "disagree": 0}, "on_each_pair's_order": {"agree": 9, "disagree": 0, "too_close_to_tell": 1}, "mean_difference": 0.02, "mean_absolute_difference_as_percent_of_the_mean_size": 5.1, "mean_absolute_difference_in_changes_between_members_as_percent_of_their_mean_size": 23.3}, "ωB97M-V against r²SCAN+rVV10": {"on_each_member's_sign": {"agree": 5, "disagree": 0}, "on_each_pair's_order": {"agree": 8, "disagree": 0, "too_close_to_tell": 2}, "mean_difference": -0.3, "mean_absolute_difference_as_percent_of_the_mean_size": 23.8, "mean_absolute_difference_in_changes_between_members_as_percent_of_their_mean_size": 37.4}}}, {"quantity": "the whole precursor's adsorption energy on the layer with one molecule missing, in eV", "methods_and_checks": ["Plane-wave PAW DFT on slabs in the DFT code. Learned potentials proposed the structures, r²SCAN+rVV10 converged them, and any other method is a single point on those. Energies have no zero-point terms. Each member has the fastest of its searched reactions, by transition-state theory at 250 °C and 10 Pa, so the sort can change along the series. A product can fall back until its by-product leaves, or until a further step uses it up, which is assumed to take a second. An H atom that splits off an arriving molecule on a metal is assumed not to return. The layer is one packing in a small periodic cell, on an ideal slab, and a missing molecule repeats in every cell. A real layer has a range of gaps, and boundaries and dirt, and can spread aside to make room. A co-reactant can also change it, as by hydrolysing a silane's remaining ligands. So these numbers don't say whether a real film grows. No barrier in a layer has been checked against a measurement. Forty cases on layers were searched again, from another seed and with twice the effort. In r²SCAN+rVV10, 76 bound states moved by 0.06 eV on average (5% of the binding), and three were lower by 0.2 to 0.9 eV. 126 reactions' tops moved by 0.15 eV (13% of their mean distance from the gas's level): 12 were lower by 0.2 to 1.3 eV, and 14 higher by 0.2 to 1.0. So the fastest rate at 250 °C moved over a hundredfold on 17 of 75 faces. Both searches share their potentials and their rules for sites, and can miss the same path. These are calculated steps on ideal slabs, and no forecast of whether or where a film grows, even where the methods agree. A rule that we built on such steps called 22 of 50 published cases of selective deposition rightly (44%), where always saying “no selectivity” gets 25."], "members": [{"member": "AcOH [acetic acid]", "r²SCAN+rVV10": -0.7, "rev-vdW-DF2": -0.57, "optB88-vdW": -0.87, "HSE06-D3(BJ)": -0.7, "ωB97M-V": -0.75}, {"member": "BuPO₃H₂ [butylphosphonic acid]", "r²SCAN+rVV10": -0.84, "rev-vdW-DF2": -0.72, "optB88-vdW": -1.11, "HSE06-D3(BJ)": -0.86, "ωB97M-V": -0.94}, {"member": "Si(nPr)(OMe)₃ [trimethoxy(propyl)silane]", "r²SCAN+rVV10": -0.71, "rev-vdW-DF2": -0.66, "optB88-vdW": -0.98, "HSE06-D3(BJ)": -0.76, "ωB97M-V": -0.77}, {"member": "SiMe₂(NMe₂)₂ [bis(dimethylamino)dimethylsilane]", "r²SCAN+rVV10": -0.71, "rev-vdW-DF2": -0.63, "optB88-vdW": -0.93, "HSE06-D3(BJ)": -0.75, "ωB97M-V": -0.77}, {"member": "SiMe₃(NMe₂) [(dimethylamino)trimethylsilane]", "r²SCAN+rVV10": -0.69, "rev-vdW-DF2": -0.57, "optB88-vdW": -0.9, "HSE06-D3(BJ)": -0.73, "ωB97M-V": -0.76}], "agreement": {"margin": 0.1, "all methods": {"on_each_member's_sign": {"agree": 5, "disagree": 0}, "on_each_pair's_order": {"agree": 2, "disagree": 0, "too_close_to_tell": 8}}, "rev-vdW-DF2 against r²SCAN+rVV10": {"on_each_member's_sign": {"agree": 5, "disagree": 0}, "on_each_pair's_order": {"agree": 2, "disagree": 0, "too_close_to_tell": 8}, "mean_difference": 0.1, "mean_absolute_difference_as_percent_of_the_mean_size": 13.7, "mean_absolute_difference_in_changes_between_members_as_percent_of_their_mean_size": null}, "optB88-vdW against r²SCAN+rVV10": {"on_each_member's_sign": {"agree": 5, "disagree": 0}, "on_each_pair's_order": {"agree": 4, "disagree": 0, "too_close_to_tell": 6}, "mean_difference": -0.228, "mean_absolute_difference_as_percent_of_the_mean_size": 31.2, "mean_absolute_difference_in_changes_between_members_as_percent_of_their_mean_size": null}, "HSE06-D3(BJ) against r²SCAN+rVV10": {"on_each_member's_sign": {"agree": 5, "disagree": 0}, "on_each_pair's_order": {"agree": 3, "disagree": 0, "too_close_to_tell": 7}, "mean_difference": -0.03, "mean_absolute_difference_as_percent_of_the_mean_size": 4.1, "mean_absolute_difference_in_changes_between_members_as_percent_of_their_mean_size": null}, "ωB97M-V against r²SCAN+rVV10": {"on_each_member's_sign": {"agree": 5, "disagree": 0}, "on_each_pair's_order": {"agree": 4, "disagree": 0, "too_close_to_tell": 6}, "mean_difference": -0.068, "mean_absolute_difference_as_percent_of_the_mean_size": 9.3, "mean_absolute_difference_in_changes_between_members_as_percent_of_their_mean_size": null}}}, {"quantity": "the energy of the fastest reaction's top on the layer with one molecule missing, from the reactants, in eV", "methods_and_checks": ["Plane-wave PAW DFT on slabs in the DFT code. Learned potentials proposed the structures, r²SCAN+rVV10 converged them, and any other method is a single point on those. Energies have no zero-point terms. Each member has the fastest of its searched reactions, by transition-state theory at 250 °C and 10 Pa, so the sort can change along the series. A product can fall back until its by-product leaves, or until a further step uses it up, which is assumed to take a second. An H atom that splits off an arriving molecule on a metal is assumed not to return. The layer is one packing in a small periodic cell, on an ideal slab, and a missing molecule repeats in every cell. A real layer has a range of gaps, and boundaries and dirt, and can spread aside to make room. A co-reactant can also change it, as by hydrolysing a silane's remaining ligands. So these numbers don't say whether a real film grows. No barrier in a layer has been checked against a measurement. Forty cases on layers were searched again, from another seed and with twice the effort. In r²SCAN+rVV10, 76 bound states moved by 0.06 eV on average (5% of the binding), and three were lower by 0.2 to 0.9 eV. 126 reactions' tops moved by 0.15 eV (13% of their mean distance from the gas's level): 12 were lower by 0.2 to 1.3 eV, and 14 higher by 0.2 to 1.0. So the fastest rate at 250 °C moved over a hundredfold on 17 of 75 faces. Both searches share their potentials and their rules for sites, and can miss the same path. These are calculated steps on ideal slabs, and no forecast of whether or where a film grows, even where the methods agree. A rule that we built on such steps called 22 of 50 published cases of selective deposition rightly (44%), where always saying “no selectivity” gets 25."], "members": [{"member": "AcOH [acetic acid]", "note": "Ru(chd)(CO)₃ → Ru(chd)(CO)₂* + CO, at another place.", "r²SCAN+rVV10": 0.95, "rev-vdW-DF2": 1.05, "optB88-vdW": 0.61, "HSE06-D3(BJ)": 0.91, "ωB97M-V": 0.65}, {"member": "BuPO₃H₂ [butylphosphonic acid]", "note": "[C₄H₁₀O₃P]* + Ru(chd)(CO)₃ → [C₄H₁₀O₃P]Ru(chd)(CO)₂* + CO, where the inhibitor's group is in square brackets.", "r²SCAN+rVV10": 1.25, "rev-vdW-DF2": 1.23, "optB88-vdW": 0.83, "HSE06-D3(BJ)": 1.17, "ωB97M-V": 1.02}, {"member": "Si(nPr)(OMe)₃ [trimethoxy(propyl)silane]", "note": "Ru(chd)(CO)₃ → Ru(chd)(CO)₂* + CO.", "r²SCAN+rVV10": 0.83, "rev-vdW-DF2": 1.0, "optB88-vdW": 0.53, "HSE06-D3(BJ)": 0.96, "ωB97M-V": 0.68}, {"member": "SiMe₂(NMe₂)₂ [bis(dimethylamino)dimethylsilane]", "note": "Ru(chd)(CO)₃ → Ru(chd)(CO)₂* + CO.", "r²SCAN+rVV10": 0.97, "rev-vdW-DF2": 1.02, "optB88-vdW": 0.58, "HSE06-D3(BJ)": 0.84, "ωB97M-V": 0.65}, {"member": "SiMe₃(NMe₂) [(dimethylamino)trimethylsilane]", "note": "Ru(chd)(CO)₃ → Ru(chd)(CO)₂* + CO. Its product has no bond to the surface, and may desorb.", "r²SCAN+rVV10": 1.03, "rev-vdW-DF2": 1.14, "optB88-vdW": 0.73, "HSE06-D3(BJ)": 0.98, "ωB97M-V": 0.74}], "agreement": {"margin": 0.1, "all methods": {"on_each_member's_sign": {"agree": 5, "disagree": 0}, "on_each_pair's_order": {"agree": 3, "disagree": 1, "too_close_to_tell": 6}}, "rev-vdW-DF2 against r²SCAN+rVV10": {"on_each_member's_sign": {"agree": 5, "disagree": 0}, "on_each_pair's_order": {"agree": 4, "disagree": 0, "too_close_to_tell": 6}, "mean_difference": 0.082, "mean_absolute_difference_as_percent_of_the_mean_size": 8.9, "mean_absolute_difference_in_changes_between_members_as_percent_of_their_mean_size": 47.8}, "optB88-vdW against r²SCAN+rVV10": {"on_each_member's_sign": {"agree": 5, "disagree": 0}, "on_each_pair's_order": {"agree": 4, "disagree": 0, "too_close_to_tell": 6}, "mean_difference": -0.35, "mean_absolute_difference_as_percent_of_the_mean_size": 34.8, "mean_absolute_difference_in_changes_between_members_as_percent_of_their_mean_size": 35.9}, "HSE06-D3(BJ) against r²SCAN+rVV10": {"on_each_member's_sign": {"agree": 5, "disagree": 0}, "on_each_pair's_order": {"agree": 4, "disagree": 1, "too_close_to_tell": 5}, "mean_difference": -0.034, "mean_absolute_difference_as_percent_of_the_mean_size": 8.5, "mean_absolute_difference_in_changes_between_members_as_percent_of_their_mean_size": 60.9}, "ωB97M-V against r²SCAN+rVV10": {"on_each_member's_sign": {"agree": 5, "disagree": 0}, "on_each_pair's_order": {"agree": 4, "disagree": 0, "too_close_to_tell": 6}, "mean_difference": -0.258, "mean_absolute_difference_as_percent_of_the_mean_size": 25.6, "mean_absolute_difference_in_changes_between_members_as_percent_of_their_mean_size": 44.6}}}]}